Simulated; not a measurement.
{"material": "Pnna GeAsSe(001) on Fm-3m CsF(110)", "family": "junctions of semiconductors and insulators", "design": {"substrate": "CsF", "film": "GeAsSe", "fit": 1}, "method": "One abrupt interface between two stoichiometric slabs in vacuum, at 0 K, with the film strained to the substrate. Indices are on the axes of each space group's standard setting. Each crystal was relaxed beforehand in r²SCAN+rVV10 in VASP. The learned potential PET-MAD ranked its faces and endings, and with D3 chose the arrangement, and but for magnetic metals and some other magnets set the film's thinning and inner displacements and each slab's far face, which DFT holds as they are. r²SCAN+rVV10 in our DFT code (PAW, 480 eV, dipole correction) relaxed up to 6 Å on each side of the interface, and the same atoms of each slab alone, for up to three pairs of endings. The values are those of the pair with the highest work of separation less the cost of its two cuts, which is the potential's less what the bare slabs gain in DFT. Band edges are those of the unstrained bulk crystals in HSE06, plus any spin–orbit shift from r²SCAN in VASP, lined up by the atoms' potentials in each slab's middle, and followed to the interface along any field there.", "check_against_measurements": {"summary": "The valence offsets were compared with published measurements on 103 pairs, whatever face was measured, and the conduction offsets on 40, many of them derived from measured gaps. They were 0.91 and 0.93 eV off (root mean square). Half of the valence offsets were within 0.38 eV, but 19 missed by over 1 eV, and the worst by 3.9 eV. Sorted afterwards, those with a face that is said to be made neutral by a partly filled plane, or with a warning of a field, did no better than predicting no change, and those with a gap of over 6 eV were about 1.2 eV off. The work and the dipole are unchecked. About a fifth of the library was added after this comparison: most of its magnets, ordered alloys and semimetals, every crystal of over 24 atoms, and those with Pr, Nd or a noble gas.", "properties": {"valence offset": {"bar": "missed, with a mean error in a change of 0.92 eV, against a bar of 0.35 and 1.76 for predicting no change", "least_change_taken_as_resolved": "0.95 eV"}, "conduction offset": {"bar": "missed, with a mean error in a change of 0.70 eV, against a bar of 0.35 and 1.42 for predicting no change", "least_change_taken_as_resolved": "0.95 eV"}}}, "known_limit": "Our DFT code often warns that a k-mesh, which is shifted off Γ, lacks the crystal's symmetry. For 107 bulk crystals with that warning, the HSE06 gaps were within 0.1 eV of VASP's. Its effect on the slabs is untested.", "warnings": ["Nothing tests how far the two crystals would react in time, or whether this interface could be grown. Other faces, endings or oxygen contents can give very different values."], "substrate": {"formula": "CsF", "space_group": "Fm-3m", "lattice_lengths_A": [5.951, 5.951, 5.951], "face": "(110)", "cells_in_the_ending": 1, "outer_planes_before_relaxing": "CsF, CsF at 2.1 Å", "on_the_relaxed_bare_face": "each element's outermost atom lies at a depth of 0.0 Å for Cs and 0.2 Å for F", "hse06_gap_eV": 7.35, "r2scan_rvv10_gap_without_spin_orbit_coupling_eV": 6.09, "spin_orbit_coupling_included": true, "bare_ionisation_energy_eV": 6.72, "bare_electron_affinity_eV": -0.63}, "film": {"formula": "GeAsSe", "space_group": "Pnna", "lattice_lengths_A": [5.091, 10.189, 11.843], "face": "(001)", "cells_in_the_ending": 1, "outer_planes_before_relaxing": "As₂Se₂, Ge₃ at 1.6 Å, Ge at 1.8 Å", "on_the_relaxed_bare_face": "each element's outermost atom lies at a depth of 0.0 Å for Se, 0.3 Å for As and 1.5 Å for Ge", "note": "The lattice lengths are the unstrained crystal's, and the bare levels the strained film's.", "hse06_gap_eV": 2.28, "r2scan_rvv10_gap_without_spin_orbit_coupling_eV": 1.83, "spin_orbit_coupling_included": true, "bare_ionisation_energy_eV": 5.98, "bare_electron_affinity_eV": 3.71}, "fit": "3 cells of GeAsSe(001) on 6 of CsF(110), with [010] along [1-1-1], in 150.2 Å² and 252 atoms; the film is strained by +1.2% and −4.6% in the plane and +2.2% along its normal", "values": {"valence_offset_eV": 1.06, "conduction_offset_eV": -4.01, "work_of_separation_J_per_m2": 0.19, "shortest_distance_across_A": 3.17, "interface_dipole_eV": 0.33, "alignment": "straddling (type I), with the lower conduction edge in GeAsSe and the higher valence edge in GeAsSe"}, "standard_errors": {}, "definitions": {"valence_offset_eV": "The film's valence edge less the substrate's.", "conduction_offset_eV": "The film's conduction edge less the substrate's.", "work_of_separation_J_per_m2": "The energy to part the interface into two relaxed slabs, with the film still strained.", "shortest_distance_across_A": "The shortest distance between an atom of the substrate and one of the film.", "interface_dipole_eV": "How far joining raises the film's levels against the substrate's, from where a common vacuum level puts them."}, "search": ["the learned potential PET-MAD, with D3's dispersion, relaxed 32 placings, and has a work of separation of 0.24 J/m² for this one", "CsF ends, before relaxing and in one cell of its face, in CsF, CsF at 2.1 Å", "GeAsSe ends, before relaxing and in one cell of its face, in As₂Se₂, Ge₃ at 1.6 Å, Ge at 1.8 Å"], "other_endings": [], "bonding": "shortest distance across 3.17 Å (Se–F, the film's atom first); contacts within 1.17 times their covalent radii and 0.7 Å of both atoms' shortest: As–Cs 2.7 per nm² at 3.72–4.01 Å, Se–Cs 4.0 per nm² at 3.73–3.93 Å", "structure": {"cell_A": [[8.416, 5.951, 0.0], [-8.416, 11.901, 0.0], [0.0, 0.0, 56.0]], "symbols": "Cs F Cs F Cs F Cs F Cs F Cs F Cs F Cs F Cs F Cs F Cs F Cs F Cs F Cs F Cs F Cs F Cs F Cs F Cs F Cs F Cs F Cs F Cs F Cs F Cs F Cs F Cs F Cs F Cs F Cs F Cs F Cs F Cs F Cs F Cs F Cs F Cs F Cs F Cs F Cs F Cs F Cs F Cs F Cs F Cs F Cs F Cs F Cs F Cs F Cs F Cs F Cs F Cs F Cs F Se Se As As Ge Ge Ge Ge As As Se Se Se Se As As Ge Ge Ge Ge As As Se Se Se Se As As Ge Ge Ge Ge As As Se Se Se Se As As Ge Ge Ge Ge As As Se Se Se Se As As Ge Ge Ge Ge As As Se Se Se Se As As Ge Ge Ge Ge As As Se Se Se Se As As Ge Ge Ge Ge As As Se Se Se Se As As Ge Ge Ge Ge As As Se Se Se Se As As Ge Ge Ge Ge As As Se Se Se Se As As Ge Ge Ge Ge As As Se Se Se Se As As Ge Ge Ge Ge As As Se Se Se Se As As Ge Ge Ge Ge As As Se Se", "substrate_atoms": 108, "positions_from_the_learned_potential_A": [[4.21, 11.9, 7.12], [0.01, 8.92, 7.32], [-2.09, 8.93, 9.23], [-2.11, 5.96, 9.08], [4.19, 11.9, 11.32], [-4.2, 8.93, 11.38], [-2.1, 8.93, 13.46], [-2.1, 5.95, 13.46], [-4.21, 5.95, 15.56], [-4.21, 8.93, 15.56], [-2.1, 8.93, 17.67], [-2.1, 11.9, 17.67], [4.19, 11.92, 19.84], [-4.21, 8.94, 19.7], [-2.11, 8.95, 21.95], [-2.15, 5.97, 22.0], [4.21, 11.87, 24.03], [-4.2, 8.94, 23.85], [-4.21, 11.9, 7.12], [0.01, 14.87, 7.32], [-2.09, 14.88, 9.23], [-2.11, 11.91, 9.08], [-4.22, 11.9, 11.32], [-4.2, 14.88, 11.38], [-2.1, 14.88, 13.46], [-2.1, 11.9, 13.46], [-4.21, 11.9, 15.56], [4.21, 2.98, 15.56], [-2.1, 14.88, 17.67], [6.31, 5.95, 17.67], [-4.22, 11.9, 19.87], [-4.19, 14.88, 19.69], [-2.07, 14.88, 21.95], [-2.09, 11.93, 22.06], [-4.17, 11.94, 24.11], [4.22, 3.0, 23.81], [8.41, 5.95, 7.12], [-4.2, 14.87, 7.32], [2.12, 2.98, 9.23], [-6.32, 11.91, 9.08], [8.4, 5.95, 11.32], [0.0, 2.97, 11.38], [2.1, 2.98, 13.46], [-6.31, 11.9, 13.46], [0.0, 0.0, 15.56], [0.0, 2.98, 15.56], [2.1, 2.98, 17.67], [2.1, 5.95, 17.67], [-8.4, 11.89, 19.84], [0.01, 2.96, 19.69], [2.13, 2.98, 21.91], [-6.28, 11.92, 22.05], [-0.0, 0.05, 23.98], [-0.02, 2.99, 23.76], [-0.0, 5.95, 7.12], [4.22, 8.92, 7.32], [2.12, 8.93, 9.23], [2.1, 5.96, 9.08], [-0.01, 5.95, 11.32], [0.0, 8.93, 11.38], [2.1, 8.93, 13.46], [2.1, 5.95, 13.46], [0.0, 5.95, 15.56], [0.0, 8.93, 15.56], [2.1, 8.93, 17.67], [2.1, 11.9, 17.67], [-0.02, 5.95, 19.84], [-0.01, 8.93, 19.69], [2.1, 8.94, 21.92], [2.06, 5.96, 21.98], [-0.04, 5.94, 23.99], [0.01, 8.95, 23.78], [-0.0, 11.9, 7.12], [-4.2, 8.92, 7.32], [-6.3, 8.93, 9.23], [2.1, 11.91, 9.08], [-0.01, 11.9, 11.32], [0.0, 14.88, 11.38], [-6.31, 8.93, 13.46], [2.1, 11.9, 13.46], [0.0, 11.9, 15.56], [-0.0, 14.88, 15.56], [-6.31, 8.93, 17.67], [-6.31, 11.9, 17.67], [-0.01, 11.91, 19.85], [0.01, 14.87, 19.7], [-6.28, 8.95, 21.98], [2.11, 11.93, 22.03], [0.03, 11.92, 24.06], [0.01, 14.91, 23.87], [4.21, 5.95, 7.12], [0.01, 2.97, 7.32], [-2.09, 2.98, 9.23], [6.3, 5.96, 9.08], [4.19, 5.95, 11.32], [4.21, 8.93, 11.38], [6.31, 8.93, 13.46], [6.31, 5.95, 13.46], [4.21, 5.95, 15.56], [4.21, 8.93, 15.56], [6.31, 8.93, 17.67], [-2.1, 5.95, 17.67], [4.19, 5.96, 19.82], [4.2, 8.93, 19.68], [6.29, 8.93, 21.9], [6.29, 5.96, 21.98], [4.16, 5.94, 23.96], [4.21, 8.91, 23.8], [0.07, 8.49, 48.88], [-3.54, 8.09, 48.88], [1.3, 14.45, 48.59], [0.84, 12.04, 48.59], [-1.74, 8.29, 47.4], [-5.12, 8.6, 47.18], [-1.16, 11.95, 47.18], [2.47, 11.26, 46.94], [-4.36, 10.45, 45.76], [-1.92, 10.1, 45.77], [1.65, 9.63, 45.47], [3.3, 12.89, 45.48], [1.89, 14.86, 42.76], [0.25, 11.64, 42.76], [-0.52, 8.12, 42.52], [-2.96, 8.46, 42.52], [1.07, 13.25, 41.27], [0.24, 9.96, 41.09], [-3.72, 6.62, 41.08], [-3.14, 10.27, 40.88], [2.23, 10.05, 39.64], [2.71, 12.47, 39.63], [-4.94, 10.06, 39.39], [-1.33, 10.49, 39.39], [0.06, 8.51, 36.71], [-3.54, 8.08, 36.71], [1.31, 14.47, 36.47], [0.83, 12.05, 36.46], [-1.74, 8.3, 35.22], [-5.13, 8.61, 35.02], [-1.16, 11.95, 35.02], [2.47, 11.27, 34.83], [-4.37, 10.45, 33.58], [-1.93, 10.1, 33.58], [1.66, 9.65, 33.34], [3.29, 12.88, 33.34], [1.83, 14.9, 30.61], [0.21, 11.62, 30.62], [-0.54, 8.12, 30.39], [-2.98, 8.48, 30.37], [1.01, 13.26, 29.15], [0.23, 9.94, 28.94], [-3.74, 6.62, 28.97], [-3.17, 10.24, 28.68], [2.24, 10.03, 27.54], [2.68, 12.46, 27.56], [-4.96, 9.92, 27.2], [-1.35, 10.34, 27.21], [2.88, 4.52, 48.88], [-0.74, 4.12, 48.88], [4.1, 10.49, 48.59], [3.64, 8.07, 48.59], [1.07, 4.32, 47.4], [-2.31, 4.63, 47.18], [1.64, 7.98, 47.18], [5.28, 7.3, 46.94], [-1.56, 6.48, 45.76], [0.88, 6.13, 45.77], [4.45, 5.67, 45.47], [6.1, 8.92, 45.48], [4.69, 10.89, 42.76], [3.06, 7.67, 42.76], [2.29, 4.15, 42.52], [-0.15, 4.5, 42.52], [3.88, 9.28, 41.27], [3.05, 6.0, 41.09], [-0.91, 2.65, 41.08], [-0.33, 6.31, 40.88], [5.04, 6.08, 39.64], [5.52, 8.5, 39.63], [-2.13, 6.1, 39.39], [1.47, 6.52, 39.39], [2.87, 4.54, 36.71], [-0.74, 4.12, 36.71], [4.11, 10.5, 36.47], [3.63, 8.08, 36.46], [1.06, 4.33, 35.22], [-2.32, 4.64, 35.02], [1.64, 7.98, 35.02], [5.27, 7.3, 34.83], [-1.56, 6.49, 33.58], [0.88, 6.14, 33.58], [4.46, 5.68, 33.34], [6.1, 8.91, 33.34], [4.67, 10.92, 30.67], [3.09, 7.65, 30.68], [2.32, 4.1, 30.33], [-0.12, 4.48, 30.36], [3.88, 9.28, 29.19], [3.07, 6.0, 28.99], [-0.9, 2.67, 28.91], [-0.32, 6.31, 28.77], [5.05, 6.12, 27.57], [5.51, 8.55, 27.52], [-2.13, 6.06, 27.29], [1.5, 6.63, 27.31], [-2.73, 12.46, 48.88], [-6.35, 12.06, 48.88], [6.91, 6.52, 48.59], [-1.97, 16.0, 48.59], [-4.54, 12.26, 47.4], [0.49, 0.66, 47.18], [4.45, 4.02, 47.18], [-0.34, 15.23, 46.94], [1.25, 2.52, 45.76], [-4.73, 14.06, 45.77], [-1.16, 13.6, 45.47], [0.49, 16.86, 45.48], [7.5, 6.93, 42.76], [-2.55, 15.6, 42.76], [-3.32, 12.08, 42.52], [-5.76, 12.43, 42.52], [6.68, 5.31, 41.27], [-2.56, 13.93, 41.09], [-6.52, 10.58, 41.08], [2.47, 2.34, 40.88], [-0.57, 14.01, 39.64], [-0.09, 16.44, 39.63], [0.67, 2.13, 39.39], [-4.14, 14.45, 39.39], [-2.74, 12.48, 36.71], [-6.35, 12.05, 36.71], [6.92, 6.54, 36.47], [-1.98, 16.01, 36.46], [-4.55, 12.26, 35.22], [0.48, 0.67, 35.02], [4.45, 4.01, 35.02], [-0.34, 15.23, 34.83], [1.24, 2.52, 33.58], [-4.73, 14.07, 33.58], [-1.15, 13.62, 33.34], [0.48, 16.84, 33.34], [7.55, 6.93, 30.59], [-2.53, 15.56, 30.58], [-3.34, 12.09, 30.27], [-5.79, 12.44, 30.24], [6.71, 5.31, 29.14], [-2.59, 13.93, 28.84], [-6.52, 10.56, 28.87], [2.47, 2.36, 28.61], [-0.57, 14.01, 27.45], [-0.11, 16.42, 27.47], [0.65, 2.28, 27.14], [-4.14, 14.48, 27.12]], "relaxed_positions_A": [[4.21, 11.9, 7.12], [0.01, 8.92, 7.32], [-2.09, 8.93, 9.23], [-2.11, 5.96, 9.08], [4.19, 11.9, 11.32], [-4.2, 8.93, 11.38], [-2.1, 8.93, 13.46], [-2.1, 5.95, 13.46], [-4.21, 5.95, 15.56], [-4.21, 8.93, 15.56], [-2.1, 8.93, 17.67], [-2.1, 11.9, 17.67], [4.2, 11.92, 19.79], [-4.22, 8.94, 19.76], [-2.12, 8.95, 21.96], [-2.13, 5.96, 21.98], [4.22, 11.89, 23.97], [-4.21, 8.95, 23.92], [-4.21, 11.9, 7.12], [0.01, 14.87, 7.32], [-2.09, 14.88, 9.23], [-2.11, 11.91, 9.08], [-4.22, 11.9, 11.32], [-4.2, 14.88, 11.38], [-2.1, 14.88, 13.46], [-2.1, 11.9, 13.46], [-4.21, 11.9, 15.56], [4.21, 2.98, 15.56], [-2.1, 14.88, 17.67], [6.31, 5.95, 17.67], [-4.2, 11.9, 19.81], [-4.19, 14.88, 19.76], [-2.08, 14.89, 21.96], [-2.07, 11.92, 22.02], [-4.18, 11.94, 24.01], [4.2, 3.0, 23.9], [8.41, 5.95, 7.12], [-4.2, 14.87, 7.32], [2.12, 2.98, 9.23], [-6.32, 11.91, 9.08], [8.4, 5.95, 11.32], [0.0, 2.97, 11.38], [2.1, 2.98, 13.46], [-6.31, 11.9, 13.46], [0.0, 0.0, 15.56], [0.0, 2.98, 15.56], [2.1, 2.98, 17.67], [2.1, 5.95, 17.67], [-8.41, 11.9, 19.79], [0.0, 2.97, 19.74], [2.11, 2.98, 21.92], [-6.29, 11.91, 22.0], [-0.01, 0.05, 23.92], [-0.01, 2.98, 23.84], [-0.0, 5.95, 7.12], [4.22, 8.92, 7.32], [2.12, 8.93, 9.23], [2.1, 5.96, 9.08], [-0.01, 5.95, 11.32], [0.0, 8.93, 11.38], [2.1, 8.93, 13.46], [2.1, 5.95, 13.46], [0.0, 5.95, 15.56], [0.0, 8.93, 15.56], [2.1, 8.93, 17.67], [2.1, 11.9, 17.67], [-0.02, 5.96, 19.78], [-0.01, 8.93, 19.74], [2.1, 8.94, 21.93], [2.06, 5.96, 21.96], [-0.04, 5.94, 23.94], [0.02, 8.96, 23.85], [-0.0, 11.9, 7.12], [-4.2, 8.92, 7.32], [-6.3, 8.93, 9.23], [2.1, 11.91, 9.08], [-0.01, 11.9, 11.32], [0.0, 14.88, 11.38], [-6.31, 8.93, 13.46], [2.1, 11.9, 13.46], [0.0, 11.9, 15.56], [0.0, 14.88, 15.56], [-6.31, 8.93, 17.67], [-6.31, 11.9, 17.67], [0.0, 11.91, 19.8], [0.0, 14.88, 19.76], [-6.31, 8.95, 21.98], [2.12, 11.92, 22.0], [0.05, 11.93, 23.99], [-0.0, 14.92, 23.98], [4.21, 5.95, 7.12], [0.01, 2.97, 7.32], [-2.09, 2.98, 9.23], [6.3, 5.96, 9.08], [4.19, 5.95, 11.32], [4.21, 8.93, 11.38], [6.31, 8.93, 13.46], [6.31, 5.95, 13.46], [4.21, 5.95, 15.56], [4.21, 8.93, 15.56], [6.31, 8.93, 17.67], [-2.1, 5.95, 17.67], [4.2, 5.95, 19.78], [4.2, 8.93, 19.73], [6.29, 8.93, 21.91], [6.29, 5.96, 21.97], [4.15, 5.96, 23.9], [4.21, 8.92, 23.88], [0.07, 8.48, 48.81], [-3.54, 8.08, 48.81], [1.3, 14.44, 48.52], [0.84, 12.03, 48.52], [-1.74, 8.28, 47.33], [-5.12, 8.59, 47.11], [-1.16, 11.94, 47.1], [2.47, 11.25, 46.87], [-4.36, 10.44, 45.69], [-1.92, 10.09, 45.69], [1.65, 9.62, 45.4], [3.3, 12.88, 45.41], [1.89, 14.85, 42.69], [0.25, 11.63, 42.69], [-0.52, 8.11, 42.44], [-2.96, 8.45, 42.44], [1.07, 13.24, 41.2], [0.24, 9.95, 41.01], [-3.72, 6.61, 41.01], [-3.14, 10.26, 40.81], [2.23, 10.04, 39.56], [2.71, 12.46, 39.56], [-4.94, 10.05, 39.31], [-1.34, 10.48, 39.32], [0.06, 8.5, 36.64], [-3.54, 8.07, 36.64], [1.31, 14.46, 36.39], [0.82, 12.04, 36.39], [-1.74, 8.29, 35.15], [-5.13, 8.6, 34.95], [-1.16, 11.94, 34.95], [2.46, 11.26, 34.76], [-4.37, 10.44, 33.51], [-1.93, 10.1, 33.51], [1.65, 9.64, 33.26], [3.29, 12.87, 33.27], [1.83, 14.9, 30.53], [0.18, 11.61, 30.54], [-0.55, 8.11, 30.35], [-2.98, 8.49, 30.31], [1.01, 13.25, 29.08], [0.23, 9.92, 28.88], [-3.74, 6.63, 28.93], [-3.16, 10.23, 28.58], [2.24, 10.02, 27.48], [2.69, 12.44, 27.5], [-4.96, 9.91, 27.11], [-1.32, 10.28, 27.12], [2.87, 4.51, 48.81], [-0.74, 4.11, 48.81], [4.1, 10.48, 48.52], [3.64, 8.06, 48.52], [1.07, 4.31, 47.33], [-2.31, 4.62, 47.11], [1.64, 7.97, 47.1], [5.27, 7.29, 46.87], [-1.56, 6.47, 45.69], [0.88, 6.12, 45.69], [4.45, 5.66, 45.4], [6.1, 8.92, 45.41], [4.69, 10.88, 42.69], [3.06, 7.66, 42.69], [2.29, 4.14, 42.44], [-0.15, 4.49, 42.44], [3.88, 9.27, 41.2], [3.05, 5.99, 41.01], [-0.91, 2.64, 41.01], [-0.33, 6.3, 40.81], [5.03, 6.07, 39.56], [5.52, 8.49, 39.56], [-2.13, 6.09, 39.31], [1.47, 6.51, 39.32], [2.87, 4.53, 36.64], [-0.74, 4.11, 36.64], [4.11, 10.49, 36.39], [3.63, 8.07, 36.39], [1.06, 4.32, 35.15], [-2.32, 4.63, 34.95], [1.64, 7.97, 34.95], [5.27, 7.29, 34.76], [-1.56, 6.48, 33.51], [0.88, 6.13, 33.51], [4.46, 5.68, 33.26], [6.09, 8.9, 33.27], [4.68, 10.92, 30.61], [3.1, 7.64, 30.63], [2.33, 4.09, 30.27], [-0.1, 4.47, 30.32], [3.88, 9.27, 29.14], [3.09, 5.98, 28.93], [-0.89, 2.68, 28.84], [-0.32, 6.31, 28.72], [5.07, 6.12, 27.5], [5.51, 8.54, 27.46], [-2.14, 6.07, 27.25], [1.51, 6.61, 27.27], [-2.74, 12.45, 48.81], [-6.35, 12.05, 48.81], [6.91, 6.51, 48.52], [-1.97, 15.99, 48.52], [-4.54, 12.25, 47.33], [0.49, 0.65, 47.11], [4.45, 4.01, 47.1], [-0.34, 15.22, 46.87], [1.25, 2.51, 45.69], [-4.73, 14.06, 45.69], [-1.16, 13.59, 45.4], [0.49, 16.85, 45.41], [7.5, 6.92, 42.69], [-2.55, 15.6, 42.69], [-3.32, 12.07, 42.44], [-5.76, 12.42, 42.44], [6.68, 5.3, 41.2], [-2.56, 13.92, 41.01], [-6.52, 10.57, 41.01], [2.47, 2.33, 40.81], [-0.58, 14.0, 39.56], [-0.09, 16.43, 39.56], [0.67, 2.12, 39.31], [-4.14, 14.44, 39.32], [-2.74, 12.47, 36.64], [-6.35, 12.04, 36.64], [6.92, 6.53, 36.39], [-1.98, 16.0, 36.39], [-4.55, 12.25, 35.15], [0.48, 0.66, 34.95], [4.45, 4.0, 34.95], [-0.34, 15.22, 34.76], [1.24, 2.51, 33.51], [-4.73, 14.06, 33.51], [-1.15, 13.61, 33.26], [0.48, 16.83, 33.27], [7.58, 6.94, 30.52], [-2.54, 15.54, 30.5], [-3.34, 12.08, 30.17], [-5.77, 12.44, 30.16], [6.73, 5.3, 29.09], [-2.58, 13.92, 28.75], [-6.52, 10.56, 28.78], [2.48, 2.36, 28.52], [-0.56, 14.0, 27.36], [-0.12, 16.41, 27.39], [0.64, 2.33, 27.06], [-4.13, 14.49, 27.03]], "largest_force_eV_per_A": 0.041}, "run_times": ["structure search with the learned potential PET-MAD and D3 (252 atoms): 529 s on 16 vCPUs (AMD EPYC).", "r²SCAN+rVV10 potentials and edges of a bulk crystal in our DFT code, 2 runs (2 to 24 atoms): 6 to 32 s each on 16 vCPUs (AMD EPYC, Intel Xeon).", "HSE06 band edges of a bulk crystal in our DFT code (2 atoms): 6 s on 16 vCPUs (AMD EPYC).", "HSE06 band edges of a bulk crystal in our DFT code (24 atoms): 33 s on 60 vCPUs (Intel Xeon).", "r²SCAN+rVV10 relaxation of a slab in our DFT code, 3 runs (108 to 252 atoms): 117 to 1,144 s each on 16 vCPUs (AMD EPYC, Intel Xeon).", "r²SCAN+rVV10 single point of a slab in our DFT code, 3 runs (108 to 252 atoms): 51 to 798 s each on 16 vCPUs (AMD EPYC, Intel Xeon)."]}